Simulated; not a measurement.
{"material": "Pnma Ru₂Si(001) on Fm-3m ThO₂(111)", "family": "metals on semiconductors and insulators", "design": {"substrate": "ThO2", "film": "Ru2Si", "fit": 1}, "method": "One abrupt interface between two stoichiometric slabs in vacuum, at 0 K, with the film strained to the substrate. Indices are on the axes of each space group's standard setting. Each crystal was relaxed beforehand in r²SCAN+rVV10 in VASP. The learned potential PET-MAD ranked its faces and endings, and with D3 chose the arrangement, and but for magnetic metals and some other magnets set the film's thinning and inner displacements and each slab's far face, which DFT holds as they are. r²SCAN+rVV10 in our DFT code (PAW, 480 eV, dipole correction) relaxed up to 6 Å on each side of the interface, and the same atoms of each slab alone, for up to three pairs of endings. The values are those of the pair with the highest work of separation less the cost of its two cuts, which is the potential's less what the bare slabs gain in DFT. Band edges are those of the unstrained bulk crystals in HSE06, plus any spin–orbit shift from r²SCAN in VASP, lined up by the atoms' potentials in each slab's middle, and followed to the interface along any field there.", "check_against_measurements": {"summary": "The barriers were compared with published measurements on 249 pairs, whatever face was measured and with a pair's two barriers related by its measured gap, and were 0.45 eV off for electrons and 0.53 for holes (root mean square), with the largest misses on wide gaps. Their differences between two substrates under one metal beat predicting none, though for electrons only narrowly without the gaps of over 5 eV, but those between two metals on one substrate didn't: they were 0.44 eV off against 0.38, though 70% of those measured at 0.2 eV or more had the right sign. The works were compared with those of 62 pairs, mostly from liquid drops on ceramics or glass and then raised by 28% (the median by which the solid metals' calculated surface energies exceed their liquids' measured surface tensions), and were 0.76 J/m² too high on average, most of all on nitrides, SiC and diamond, and their differences were worse than predicting none (1.04 against 0.54 J/m²). The dipole is unchecked. Where two metals' barriers were calculated to differ by 0.65 eV or more, the measured difference was typically a third of that, so a ranking of metals is the calculation's, and may not hold in real contacts. The 25 electron barriers that were calculated at 0.6 eV or less, with 1.5 eV or more for holes, were 0.5 eV too low on average. About a fifth of the library was added after this comparison: most of its magnets, ordered alloys and semimetals, every crystal of over 24 atoms, and those with Pr, Nd or a noble gas. Eleven electron barriers with those metals, seven of them Cr's, were then 0.77 eV off, or 0.43 without Cr on BN, which was 2.2 eV too low. Three more were stopped unfinished.", "properties": {"electron barrier": {"bar": "missed, with an error in a change of substrate of 0.63 eV, against a bar of 0.40 and 1.31 for predicting no change", "least_change_taken_as_resolved": "0.65 eV"}, "hole barrier": {"bar": "missed, with an error in a change of substrate of 0.80 eV, against a bar of 0.40 and 1.71 for predicting no change", "least_change_taken_as_resolved": "0.8 eV"}}, "failed": {"a barrier's change between two metals on one substrate": "an error of 0.44 eV, against a bar of 0.40 and 0.38 for predicting no change", "work of separation": "an error in a change of 1.04 J/m², against a bar of 0.45 and 0.54 for predicting no change"}}, "known_limit": "Against measurements of liquid metals on crystals with a gap, this method's works of separation did worse than predicting no change. They are those of ideal, clean faces, and can be many times the measured ones, above all on diamond, SiC and nitrides. Our DFT code often warns that a k-mesh, which is shifted off Γ, lacks the crystal's symmetry. For 107 bulk crystals with that warning, the HSE06 gaps were within 0.1 eV of VASP's. Its effect on the slabs is untested.", "warnings": ["Nothing tests how far the two crystals would react in time, or whether this interface could be grown. Other faces, endings or oxygen contents can give very different values."], "substrate": {"formula": "ThO2", "space_group": "Fm-3m", "lattice_lengths_A": [5.59, 5.59, 5.59], "face": "(111)", "cells_in_the_ending": 1, "outer_planes_before_relaxing": "O, Th at 0.8 Å, O at 1.6 Å", "on_the_relaxed_bare_face": "each element's outermost atom lies at a depth of 0.0 Å for O and 0.8 Å for Th", "hse06_gap_eV": 6.03, "r2scan_rvv10_gap_without_spin_orbit_coupling_eV": 4.88, "spin_orbit_coupling_included": true, "bare_ionisation_energy_eV": 6.94, "bare_electron_affinity_eV": 0.9}, "film": {"formula": "Ru2Si", "space_group": "Pnma", "lattice_lengths_A": [5.26, 4.004, 7.383], "face": "(001)", "cells_in_the_ending": 1, "outer_planes_before_relaxing": "RuSi, Ru at 1.1 Å, Ru at 1.6 Å, RuSi at 2.6 Å", "on_the_relaxed_bare_face": "each element's outermost atom lies at a depth of 0.0 Å for Ru and 0.1 Å for Si", "note": "The lattice lengths are the unstrained crystal's, and the bare levels the strained film's.", "bare_work_function_eV": 4.76}, "fit": "4 cells of Ru₂Si(001) on 6 of ThO₂(111), with [010] along [10-1], in 81.2 Å² and 204 atoms; the film is strained by −1.3% and −2.4% in the plane and +2.2% along its normal", "values": {"electron_barrier_eV": 2.45, "hole_barrier_eV": 3.58, "work_of_separation_J_per_m2": 1.12, "shortest_distance_across_A": 1.74, "interface_dipole_eV": 1.4}, "standard_errors": {}, "definitions": {"electron_barrier_eV": "The substrate's conduction edge less the Fermi level.", "hole_barrier_eV": "The Fermi level less the substrate's valence edge.", "work_of_separation_J_per_m2": "The energy to part the interface into two relaxed slabs, with the film still strained.", "shortest_distance_across_A": "The shortest distance between an atom of the substrate and one of the film.", "interface_dipole_eV": "How far joining raises the film's levels against the substrate's, from where a common vacuum level puts them."}, "search": ["the learned potential PET-MAD, with D3's dispersion, relaxed 32 placings, and has a work of separation of 1.23 J/m² for this one", "ThO₂ ends, before relaxing and in one cell of its face, in O, Th at 0.8 Å, O at 1.6 Å", "Ru₂Si ends, before relaxing and in one cell of its face, in RuSi, Ru at 1.1 Å, Ru at 1.6 Å, RuSi at 2.6 Å"], "other_endings": [], "bonding": "shortest distance across 1.74 Å (Si–O, the film's atom first); contacts within 1.17 times their covalent radii and 0.7 Å of both atoms' shortest: Si–O 1.2 per nm² at 1.74 Å, Ru–O 2.5 per nm² at 2.07 Å, Ru–Th 6.2 per nm² at 3.00–3.82 Å, Si–Th 2.5 per nm² at 3.27–3.39 Å", "structure": {"cell_A": [[3.952, 0.0, 0.0], [0.0, 20.537, 0.0], [0.0, 0.0, 48.0]], "symbols": "O Th O O Th O O Th O O Th O O Th O O Th O O Th O O Th O O Th O O Th O O Th O O Th O O Th O O Th O O Th O O Th O O Th O O Th O O Th O O Th O O Th O O Th O O Th O O Th O O Th O O Th O O Th O O Th O O Th O O Th O O Th O O Th O O Th O O Th O O Th O O Th O Ru Si Ru Ru Si Ru Ru Si Ru Ru Si Ru Ru Si Ru Ru Si Ru Ru Si Ru Ru Si Ru Ru Si Ru Ru Si Ru Ru Si Ru Ru Si Ru Ru Si Ru Ru Si Ru Ru Si Ru Ru Si Ru Ru Si Ru Ru Si Ru Ru Si Ru Ru Si Ru Ru Si Ru Ru Si Ru Ru Si Ru Ru Si Ru Ru Si Ru Ru Si Ru Ru Si Ru Ru Si Ru Ru Si Ru Ru Si Ru Ru Si Ru Ru Si Ru", "substrate_atoms": 108, "positions_from_the_learned_potential_A": [[3.95, 0.0, 7.42], [1.97, 1.14, 8.16], [3.95, 2.28, 9.0], [1.98, 1.14, 10.51], [3.95, 2.28, 11.33], [0.0, -0.0, 12.14], [0.0, 2.28, 13.76], [0.0, -0.0, 14.56], [1.98, 1.14, 15.37], [0.0, -0.0, 16.98], [1.98, 1.14, 17.79], [0.0, 2.28, 18.6], [1.97, 1.14, 20.22], [3.94, 2.29, 21.05], [3.94, 0.02, 21.87], [3.94, 2.32, 23.45], [3.9, 20.52, 24.27], [1.85, 1.17, 25.03], [1.97, 3.42, 7.42], [3.95, 4.56, 8.16], [1.98, 5.71, 9.0], [0.0, 4.56, 10.51], [1.97, 5.7, 11.33], [1.98, 3.42, 12.14], [1.98, 5.7, 13.76], [1.98, 3.42, 14.56], [0.0, 4.56, 15.37], [1.98, 3.42, 16.98], [3.95, 4.56, 17.79], [1.98, 5.7, 18.6], [3.95, 4.57, 20.23], [1.99, 5.67, 21.06], [1.97, 3.39, 21.86], [2.02, 5.58, 23.42], [2.03, 3.37, 24.34], [0.11, 4.58, 25.2], [3.95, 6.85, 7.42], [1.97, 7.99, 8.16], [3.95, 9.13, 9.0], [1.98, 7.99, 10.51], [3.95, 9.13, 11.33], [0.0, 6.85, 12.14], [0.0, 9.13, 13.76], [0.0, 6.85, 14.56], [1.98, 7.99, 15.37], [0.0, 6.85, 16.98], [1.98, 7.99, 17.79], [0.0, 9.13, 18.6], [1.99, 7.96, 20.21], [0.01, 9.14, 21.03], [0.02, 6.86, 21.86], [0.0, 9.26, 23.41], [0.01, 6.91, 24.21], [1.97, 7.99, 24.68], [1.97, 10.27, 7.42], [3.95, 11.41, 8.16], [1.98, 12.55, 9.0], [0.0, 11.41, 10.51], [1.97, 12.55, 11.33], [1.98, 10.27, 12.14], [1.98, 12.55, 13.76], [1.98, 10.27, 14.56], [0.0, 11.41, 15.37], [1.98, 10.27, 16.98], [3.95, 11.41, 17.79], [1.98, 12.55, 18.6], [0.01, 11.39, 20.2], [1.99, 12.53, 21.02], [1.99, 10.25, 21.83], [1.97, 12.47, 23.35], [1.99, 10.29, 24.27], [3.94, 11.52, 25.04], [3.95, 13.69, 7.42], [1.97, 14.83, 8.16], [3.95, 15.98, 9.0], [1.98, 14.83, 10.51], [3.95, 15.97, 11.33], [0.0, 13.69, 12.14], [0.0, 15.97, 13.76], [0.0, 13.69, 14.56], [1.98, 14.83, 15.37], [0.0, 13.69, 16.98], [1.98, 14.83, 17.79], [0.0, 15.97, 18.6], [1.98, 14.84, 20.2], [0.0, 15.99, 20.99], [0.0, 13.69, 21.79], [0.01, 16.03, 23.3], [0.01, 13.75, 24.15], [1.99, 14.83, 24.61], [1.97, 17.12, 7.42], [3.95, 18.25, 8.16], [1.98, 19.4, 9.0], [0.0, 18.26, 10.51], [1.97, 19.4, 11.33], [1.98, 17.11, 12.14], [1.98, 19.4, 13.76], [1.98, 17.11, 14.56], [0.0, 18.26, 15.37], [1.98, 17.11, 16.98], [0.0, 18.26, 17.79], [1.98, 19.4, 18.6], [0.0, 18.29, 20.19], [1.97, 19.4, 21.03], [1.98, 17.15, 21.8], [1.94, 19.42, 23.44], [1.98, 17.06, 24.2], [3.94, 18.18, 24.94], [2.36, 9.71, 40.58], [2.36, 12.15, 40.45], [0.39, 8.52, 39.74], [0.38, 11.14, 39.25], [2.36, 10.03, 38.26], [2.36, 12.67, 38.03], [0.38, 9.29, 37.16], [0.39, 12.0, 36.82], [2.36, 10.87, 35.95], [2.36, 13.44, 35.44], [0.39, 9.45, 34.6], [0.38, 11.88, 34.29], [2.36, 10.12, 33.36], [2.36, 12.55, 33.04], [0.38, 8.56, 32.2], [0.38, 11.13, 31.71], [2.37, 10.01, 30.84], [2.36, 12.75, 30.51], [0.4, 9.32, 29.64], [0.38, 11.97, 29.42], [2.36, 10.94, 28.43], [2.35, 13.5, 27.85], [0.4, 9.84, 27.32], [0.37, 12.27, 26.93], [2.36, 4.57, 40.58], [2.36, 7.01, 40.45], [0.39, 3.38, 39.74], [0.38, 6.01, 39.25], [2.36, 4.89, 38.26], [2.36, 7.54, 38.03], [0.38, 4.16, 37.16], [0.39, 6.86, 36.82], [2.36, 5.74, 35.95], [2.36, 8.3, 35.44], [0.39, 4.32, 34.6], [0.38, 6.74, 34.29], [2.36, 4.99, 33.36], [2.36, 7.41, 33.04], [0.38, 3.42, 32.2], [0.39, 5.97, 31.7], [2.37, 4.89, 30.78], [2.36, 7.56, 30.49], [0.39, 4.19, 29.53], [0.38, 6.79, 29.42], [2.37, 5.74, 28.33], [2.4, 8.41, 27.94], [0.31, 4.66, 26.94], [0.43, 7.23, 27.11], [2.36, 19.98, 40.58], [2.36, 1.88, 40.45], [0.39, 18.79, 39.74], [0.38, 0.87, 39.25], [2.36, 20.29, 38.26], [2.36, 2.4, 38.03], [0.38, 19.56, 37.16], [0.39, 1.73, 36.82], [2.36, 0.6, 35.95], [2.36, 3.17, 35.44], [0.39, 19.72, 34.6], [0.38, 1.61, 34.29], [2.36, 20.39, 33.36], [2.36, 2.28, 33.04], [0.38, 18.83, 32.2], [0.38, 0.87, 31.68], [2.35, 20.28, 30.86], [2.37, 2.48, 30.54], [0.38, 19.58, 29.66], [0.39, 1.78, 29.32], [2.37, 0.67, 28.48], [2.37, 3.2, 27.78], [0.36, 20.01, 27.38], [0.39, 1.76, 26.86], [2.36, 14.84, 40.58], [2.36, 17.28, 40.45], [0.39, 13.65, 39.74], [0.38, 16.27, 39.25], [2.36, 15.16, 38.26], [2.36, 17.8, 38.03], [0.38, 14.43, 37.16], [0.39, 17.13, 36.82], [2.36, 16.01, 35.95], [2.36, 18.57, 35.44], [0.39, 14.59, 34.6], [0.38, 17.01, 34.29], [2.36, 15.25, 33.36], [2.36, 17.68, 33.04], [0.38, 13.69, 32.2], [0.38, 16.25, 31.68], [2.36, 15.17, 30.77], [2.36, 17.84, 30.5], [0.38, 14.44, 29.57], [0.38, 17.11, 29.36], [2.35, 16.07, 28.37], [2.32, 18.65, 27.92], [0.4, 15.0, 27.22], [0.38, 17.42, 26.84]], "relaxed_positions_A": [[3.95, 0.0, 7.42], [1.97, 1.14, 8.16], [3.95, 2.28, 9.0], [1.98, 1.14, 10.51], [3.95, 2.28, 11.33], [0.0, 0.0, 12.14], [0.0, 2.28, 13.76], [0.0, 0.0, 14.56], [1.98, 1.14, 15.37], [0.0, 0.0, 16.98], [1.98, 1.14, 17.79], [0.0, 2.28, 18.6], [1.98, 1.13, 20.21], [3.95, 2.28, 21.03], [3.95, 0.03, 21.88], [3.96, 2.38, 23.46], [3.95, 20.53, 24.25], [1.98, 1.12, 24.82], [1.97, 3.42, 7.42], [3.95, 4.56, 8.16], [1.98, 5.71, 9.0], [0.0, 4.56, 10.51], [1.97, 5.7, 11.33], [1.98, 3.42, 12.14], [1.98, 5.7, 13.76], [1.98, 3.42, 14.56], [0.0, 4.56, 15.37], [1.98, 3.42, 16.98], [3.95, 4.56, 17.79], [1.98, 5.7, 18.6], [3.96, 4.58, 20.24], [1.98, 5.69, 21.04], [1.98, 3.38, 21.84], [1.99, 5.57, 23.45], [1.98, 3.35, 24.27], [0.03, 4.56, 25.3], [3.95, 6.85, 7.42], [1.97, 7.99, 8.16], [3.95, 9.13, 9.0], [1.98, 7.99, 10.51], [3.95, 9.13, 11.33], [0.0, 6.85, 12.14], [0.0, 9.13, 13.76], [0.0, 6.85, 14.56], [1.98, 7.99, 15.37], [0.0, 6.85, 16.98], [1.98, 7.99, 17.79], [0.0, 9.13, 18.6], [1.98, 7.96, 20.22], [0.0, 9.14, 21.03], [0.0, 6.87, 21.88], [-0.0, 9.29, 23.46], [-0.01, 6.9, 24.22], [1.97, 7.97, 24.72], [1.97, 10.27, 7.42], [3.95, 11.41, 8.16], [1.98, 12.55, 9.0], [0.0, 11.41, 10.51], [1.97, 12.55, 11.33], [1.98, 10.27, 12.14], [1.98, 12.55, 13.76], [1.98, 10.27, 14.56], [0.0, 11.41, 15.37], [1.98, 10.27, 16.98], [3.95, 11.41, 17.79], [1.98, 12.55, 18.6], [-0.0, 11.4, 20.22], [1.98, 12.54, 21.02], [1.97, 10.23, 21.84], [1.98, 12.44, 23.38], [1.97, 10.27, 24.27], [3.96, 11.59, 25.17], [3.95, 13.69, 7.42], [1.97, 14.83, 8.16], [3.95, 15.98, 9.0], [1.98, 14.83, 10.51], [3.95, 15.97, 11.33], [0.0, 13.69, 12.14], [0.0, 15.97, 13.76], [0.0, 13.69, 14.56], [1.98, 14.83, 15.37], [0.0, 13.69, 16.98], [1.98, 14.83, 17.79], [0.0, 15.97, 18.6], [1.98, 14.82, 20.2], [0.0, 15.98, 20.99], [0.0, 13.7, 21.8], [0.0, 16.05, 23.33], [-0.0, 13.76, 24.16], [1.98, 14.83, 24.68], [1.97, 17.12, 7.42], [3.95, 18.25, 8.16], [1.98, 19.4, 9.0], [0.0, 18.26, 10.51], [1.97, 19.4, 11.33], [1.98, 17.11, 12.14], [1.98, 19.4, 13.76], [1.98, 17.11, 14.56], [0.0, 18.26, 15.37], [1.98, 17.11, 16.98], [0.0, 18.26, 17.79], [1.98, 19.4, 18.6], [-0.0, 18.29, 20.21], [1.98, 19.4, 21.03], [1.98, 17.12, 21.78], [1.97, 19.33, 23.42], [1.97, 17.06, 24.19], [3.95, 18.2, 25.06], [2.06, 9.74, 40.74], [2.06, 12.18, 40.61], [0.08, 8.55, 39.9], [0.08, 11.17, 39.4], [2.06, 10.06, 38.42], [2.06, 12.7, 38.19], [0.08, 9.33, 37.32], [0.08, 12.03, 36.97], [2.06, 10.9, 36.11], [2.06, 13.47, 35.6], [0.08, 9.48, 34.76], [0.08, 11.91, 34.45], [2.06, 10.15, 33.52], [2.06, 12.58, 33.2], [0.08, 8.59, 32.36], [0.08, 11.16, 31.88], [2.06, 10.07, 30.99], [2.06, 12.78, 30.64], [0.08, 9.36, 29.8], [0.08, 11.98, 29.57], [2.06, 10.98, 28.55], [2.07, 13.59, 28.09], [0.09, 9.84, 27.43], [0.08, 12.37, 27.09], [2.06, 4.61, 40.74], [2.06, 7.05, 40.61], [0.08, 3.42, 39.9], [0.08, 6.04, 39.4], [2.06, 4.92, 38.42], [2.06, 7.57, 38.19], [0.08, 4.19, 37.32], [0.08, 6.89, 36.97], [2.06, 5.77, 36.11], [2.06, 8.33, 35.6], [0.08, 4.35, 34.76], [0.08, 6.77, 34.45], [2.06, 5.02, 33.52], [2.06, 7.44, 33.2], [0.08, 3.46, 32.36], [0.08, 6.0, 31.85], [2.06, 4.99, 30.9], [2.05, 7.59, 30.61], [0.08, 4.24, 29.7], [0.07, 6.79, 29.52], [2.05, 5.8, 28.41], [2.07, 8.5, 28.2], [0.06, 4.76, 27.03], [0.08, 7.31, 27.19], [2.06, 20.01, 40.74], [2.06, 1.91, 40.61], [0.08, 18.82, 39.9], [0.08, 0.9, 39.4], [2.06, 20.33, 38.42], [2.06, 2.43, 38.19], [0.08, 19.6, 37.32], [0.08, 1.76, 36.97], [2.06, 0.64, 36.11], [2.06, 3.2, 35.6], [0.08, 19.75, 34.76], [0.08, 1.64, 34.45], [2.06, 20.42, 33.52], [2.06, 2.31, 33.2], [0.08, 18.86, 32.36], [0.08, 0.89, 31.87], [2.05, 20.35, 30.99], [2.05, 2.56, 30.67], [0.08, 19.6, 29.8], [0.07, 1.76, 29.58], [2.05, 0.71, 28.65], [2.05, 3.33, 28.02], [0.06, 20.14, 27.5], [0.07, 2.01, 27.21], [2.06, 14.88, 40.74], [2.06, 17.31, 40.61], [0.08, 13.68, 39.9], [0.08, 16.31, 39.4], [2.06, 15.19, 38.42], [2.06, 17.84, 38.19], [0.08, 14.46, 37.32], [0.08, 17.16, 36.97], [2.06, 16.04, 36.11], [2.06, 18.6, 35.6], [0.08, 14.62, 34.76], [0.08, 17.04, 34.45], [2.06, 15.29, 33.52], [2.06, 17.71, 33.2], [0.08, 13.72, 32.36], [0.08, 16.27, 31.84], [2.06, 15.23, 30.94], [2.06, 17.89, 30.62], [0.09, 14.48, 29.72], [0.09, 17.12, 29.52], [2.07, 16.12, 28.52], [2.03, 18.72, 28.08], [0.1, 14.99, 27.31], [0.1, 17.41, 26.98]], "largest_force_eV_per_A": 0.072}, "run_times": ["structure search with the learned potential PET-MAD and D3 (204 atoms): 275 s on 16 vCPUs (AMD EPYC).", "r²SCAN+rVV10 potentials and edges of a bulk crystal in our DFT code (3 atoms): 4 s on 16 vCPUs (AMD EPYC).", "HSE06 band edges of a bulk crystal in our DFT code (3 atoms): 6 s on 16 vCPUs (AMD EPYC).", "r²SCAN+rVV10 relaxation of a slab in our DFT code, 3 runs (96 to 204 atoms): 177 to 2,836 s each on 16 vCPUs (AMD EPYC, Intel Xeon).", "r²SCAN+rVV10 single point of a slab in our DFT code (204 atoms): 427 s on 60 vCPUs (Intel Xeon).", "r²SCAN+rVV10 single point of a slab in our DFT code, 2 runs (96 to 108 atoms): 145 to 208 s each on 16 vCPUs (Intel Xeon)."]}